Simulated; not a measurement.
{"formula": "Ti2CuGa3", "space_group": "Cm", "property": "orbital make-up of the electronic states", "method": {"name": "r²SCAN, with Löwdin's projections of the states", "program": "our DFT code", "known_error": "In our tests on 61 crystals, our DFT code and VASP agreed within 0.05 eV on a centre and 1 point on a share nine times in ten, but another choice of orbitals often changes a share by 10 to 60% of itself, and typically moves a centre by 0.1 eV, or by 0.3 for an early metal's d and 0.7 for a metal's p."}, "notes": ["Our DFT code projects the states on free atoms' orbitals, made orthogonal by Löwdin's method, and our own script averages over energy, so counts and shares are approximate.", "A shell's centre is the mean energy of the middle 80% of its filled states, over all its element's atoms, and its marks are the means around their 10% and 90% points. Its count includes its share of the bonds, so a formally empty shell has one too.", "Energies are from the Fermi level, and states are counted down to −12 eV, or −17 for Ti 3d, Ga 4s and Ga 4p. A shell may have gaps between its marks, so its centre is a mean and needn't be a level. Weight in a distant band can pull a mark far out, and the centre too.", "Densities of states are of both spins, and are converged to about 5%, except beside narrow peaks and in dips. Those at the Fermi level are averaged over about 0.1 eV, so beside a steep edge they take in its tail.", "The rest of the states lies in shells that aren't named, such as most elements' outer s, or in no orbital, as between the atoms. Most metals' empty p shells aren't projected on, so their neighbours' counts and shares take in part of that weight."], "values": {"filled_shells": {"Ti 3d": {"electrons_per_atom": 3.0, "centre_eV": -1.72, "lower_mark_eV": -5.2, "upper_mark_eV": -0.3}, "Cu 3d": {"electrons_per_atom": 9.7, "centre_eV": -3.71, "lower_mark_eV": -4.4, "upper_mark_eV": -2.6}, "Ga 4s": {"electrons_per_atom": 1.1, "centre_eV": -7.46, "lower_mark_eV": -10.3, "upper_mark_eV": -3.1}, "Ga 4p": {"electrons_per_atom": 2.5, "centre_eV": -3.74, "lower_mark_eV": -8.2, "upper_mark_eV": -1.1}}, "states_at_the_fermi_level_per_eV_per_atom": 0.34, "mean_states_per_eV_per_atom_in_ranges_from_the_fermi_level": {"−1.5 to 0 eV": 0.55, "−0.3 to 0 eV": 0.38, "0 to 0.3 eV": 0.36, "0 to 1.5 eV": 0.8}, "shares_at_the_fermi_level_percent": {"Ti 3d": 77, "Ga 4p": 13, "Cu 3d": 5, "Ga 4s": 1, "the rest": 4}, "states_at_the_fermi_level_per_eV_per_atom_of_its_element": {"Ti 3d": 0.79, "Cu 3d": 0.094, "Ga 4s": 0.01, "Ga 4p": 0.087}}, "structure": {"cell": {"a": 9.341, "b": 4.169, "c": 5.906, "beta": 129.19}, "sites": [["Ti", "2a", 0, 0, 0], ["Ti", "2a", 0.0167, 0, 0.5128], ["Cu", "2a", 0.3381, 0, 0.5587], ["Ga", "2a", 0.3435, 0, 0.1044], ["Ga", "2a", 0.6631, 0, 0.914], ["Ga", "2a", 0.6841, 0, 0.426]], "relaxed_in": "r²SCAN", "starting_structure": "a guess, made by putting other elements into another crystal's structure, and relaxing or resizing it with learned potentials"}, "ground_state": {"method": "r²SCAN", "program": "our DFT code", "energy_above_hull_meV_per_atom": 27, "magnetic_order": "none"}, "notes_on_the_results": {"notes": ["Within 1.5 eV of the Fermi level the density of states, per eV and atom and averaged over about 0.1 eV, is highest (1.23) at +0.75 eV. Within 1.5 eV of the Fermi level it is lowest (0.33) at −0.05 eV."]}, "run_times": {"this_property": ["Our DFT code, r²SCAN single point with density of states (6 atoms, 10×10×10 k-mesh, 18×18×18 k-mesh for the density of states): 73 s on 16 vCPUs (AMD EPYC)."]}}